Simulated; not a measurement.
{"material": "P6₃/mmc Ti₃SiC₂(10-12) on I-42m Cu₂CdGeTe₄(001)", "family": "metals on semiconductors and insulators", "design": {"substrate": "Cu2CdGeTe4", "film": "Ti3SiC2", "fit": 1}, "method": "One abrupt interface between two stoichiometric slabs in vacuum, at 0 K, with the film strained to the substrate. Indices are on the axes of each space group's standard setting. Each crystal was relaxed beforehand in r²SCAN+rVV10 in VASP. The learned potential PET-MAD ranked its faces and endings, and with D3 chose the arrangement, and but for magnetic metals and some other magnets set the film's thinning and inner displacements and each slab's far face, which DFT holds as they are. r²SCAN+rVV10 in our DFT code (PAW, 480 eV, dipole correction) relaxed up to 6 Å on each side of the interface, and the same atoms of each slab alone, for up to three pairs of endings. The values are those of the pair with the highest work of separation less the cost of its two cuts, which is the potential's less what the bare slabs gain in DFT. Band edges are those of the unstrained bulk crystals in HSE06, plus any spin–orbit shift from r²SCAN in VASP, lined up by the atoms' potentials in each slab's middle, and followed to the interface along any field there.", "check_against_measurements": {"summary": "The barriers were compared with published measurements on 249 pairs, whatever face was measured and with a pair's two barriers related by its measured gap, and were 0.45 eV off for electrons and 0.53 for holes (root mean square), with the largest misses on wide gaps. Their differences between two substrates under one metal beat predicting none, though for electrons only narrowly without the gaps of over 5 eV, but those between two metals on one substrate didn't: they were 0.44 eV off against 0.38, though 70% of those measured at 0.2 eV or more had the right sign. The works were compared with those of 62 pairs, mostly from liquid drops on ceramics or glass and then raised by 28% (the median by which the solid metals' calculated surface energies exceed their liquids' measured surface tensions), and were 0.76 J/m² too high on average, most of all on nitrides, SiC and diamond, and their differences were worse than predicting none (1.04 against 0.54 J/m²). The dipole is unchecked. Where two metals' barriers were calculated to differ by 0.65 eV or more, the measured difference was typically a third of that, so a ranking of metals is the calculation's, and may not hold in real contacts. The 25 electron barriers that were calculated at 0.6 eV or less, with 1.5 eV or more for holes, were 0.5 eV too low on average. About a fifth of the library was added after this comparison: most of its magnets, ordered alloys and semimetals, every crystal of over 24 atoms, and those with Pr, Nd or a noble gas. Eleven electron barriers with those metals, seven of them Cr's, were then 0.77 eV off, or 0.43 without Cr on BN, which was 2.2 eV too low. Three more were stopped unfinished.", "properties": {"electron barrier": {"bar": "missed, with an error in a change of substrate of 0.63 eV, against a bar of 0.40 and 1.31 for predicting no change", "least_change_taken_as_resolved": "0.65 eV"}, "hole barrier": {"bar": "missed, with an error in a change of substrate of 0.80 eV, against a bar of 0.40 and 1.71 for predicting no change", "least_change_taken_as_resolved": "0.8 eV"}}, "failed": {"a barrier's change between two metals on one substrate": "an error of 0.44 eV, against a bar of 0.40 and 0.38 for predicting no change", "work of separation": "an error in a change of 1.04 J/m², against a bar of 0.45 and 0.54 for predicting no change"}}, "warnings": ["Spin–orbit coupling may close or invert Cu₂CdGeTe₄'s gap, which these edges don't allow for, so they may be out by a few tenths of an eV.", "Nothing tests how far the two crystals would react in time, or whether this interface could be grown. Other faces, endings or oxygen contents can give very different values."], "caution": "Some of these results are doubtful; see the notes after them.", "substrate": {"formula": "Cu2CdGeTe4", "space_group": "I-42m", "lattice_lengths_A": [6.153, 6.153, 11.938], "face": "(001)", "cells_in_the_ending": 1, "outer_planes_before_relaxing": "Cu, Te₂ at 1.3 Å, CdGe at 3.0 Å (the cut goes through a plane of Cu₂, and leaves it partly filled, with Cu)", "on_the_relaxed_bare_face": "each element's outermost atom lies at a depth of 0.0 Å for Cu, 0.1 Å for Te, 1.7 Å for Cd and 1.8 Å for Ge", "hse06_gap_eV": 0.53, "r2scan_rvv10_gap_without_spin_orbit_coupling_eV": 0.16, "spin_orbit_coupling_included": true, "bare_ionisation_energy_eV": 4.84, "bare_electron_affinity_eV": 4.32}, "film": {"formula": "Ti3SiC2", "space_group": "P6_3/mmc", "lattice_lengths_A": [3.066, 3.066, 17.651], "face": "(10-12)", "cells_in_the_ending": 1, "outer_planes_before_relaxing": "SiC, Ti at 0.3 Å, C at 0.8 Å, Ti₃ at 1.3 Å (the cut goes through a plane of TiSi₂C₂, and leaves it partly filled, with SiC)", "on_the_relaxed_bare_face": "each element's outermost atom lies at a depth of 0.0 Å for Si, 0.0 Å for C and 0.2 Å for Ti", "note": "The lattice lengths are the unstrained crystal's, and the bare levels the strained film's.", "bare_work_function_eV": 4.61}, "fit": "2 cells of Ti₃SiC₂(10-12) on 3 of Cu₂CdGeTe₄(001), with [1-210] along [100], in 113.6 Å² and 216 atoms; the film is strained by +0.3% and +0.1% in the plane and −0.1% along its normal", "values": {"electron_barrier_eV": 0.41, "hole_barrier_eV": 0.12, "work_of_separation_J_per_m2": 1.35, "shortest_distance_across_A": 1.95, "interface_dipole_eV": -0.12}, "standard_errors": {"electron_barrier_eV": 0.2, "hole_barrier_eV": 0.2, "interface_dipole_eV": 0.2}, "definitions": {"electron_barrier_eV": "The substrate's conduction edge less the Fermi level.", "hole_barrier_eV": "The Fermi level less the substrate's valence edge.", "work_of_separation_J_per_m2": "The energy to part the interface into two relaxed slabs, with the film still strained.", "shortest_distance_across_A": "The shortest distance between an atom of the substrate and one of the film.", "interface_dipole_eV": "How far joining raises the film's levels against the substrate's, from where a common vacuum level puts them.", "standard_errors": "Rough allowances for tied endings, a field in a slab, charge in r²SCAN's bands or a semimetal's gap on the k-mesh. They aren't statistical, and leave out the method's own error."}, "search": ["the learned potential PET-MAD, with D3's dispersion, relaxed 32 placings of 2 pairs of endings, and has a work of separation of 1.66 J/m² for this one", "Cu₂CdGeTe₄ ends, before relaxing and in one cell of its face, in Cu, Te₂ at 1.3 Å, CdGe at 3.0 Å (the cut goes through a plane of Cu₂, and leaves it partly filled, with Cu)", "Ti₃SiC₂ ends, before relaxing and in one cell of its face, in SiC, Ti at 0.3 Å, C at 0.8 Å, Ti₃ at 1.3 Å (the cut goes through a plane of TiSi₂C₂, and leaves it partly filled, with SiC)"], "other_endings": ["in the same DFT with Ti₃SiC₂ ending in Ti, TiSiC at 1.2 Å, C at 1.9 Å, Ti₃ at 2.4 Å (the cut goes through a plane of Ti₃, and leaves it partly filled, with Ti), which ranks 0.18 J/m² behind: electron barrier 0.18 eV, hole barrier 0.34 eV, dipole −0.99 eV and work of separation 0.98 J/m², with a bare work function of 3.52 eV for Ti₃SiC₂ and C–Cu nearest across (its joined cell's furthest atom, of Cu, moved 1.11 Å; less sure, for charge in r²SCAN's own bands, a rearranged bare slab and the start of a reaction or of mixing)"], "bonding": "shortest distance across 1.95 Å (C–Cu, the film's atom first); contacts within 1.17 times their covalent radii and 0.7 Å of both atoms' shortest: C–Cu 2.6 per nm² at 1.95–2.08 Å, C–Te 0.9 per nm² at 2.13 Å, Si–Cu 0.9 per nm² at 2.32 Å, Ti–Te 11.4 per nm² at 2.67–3.35 Å, Ti–Cu 1.8 per nm² at 2.93–2.98 Å", "structure": {"cell_A": [[6.153, 0.0, 0.0], [0.0, 18.458, 0.0], [0.0, 0.0, 50.4]], "symbols": "Cu Te Te Cd Ge Te Te Cu Cu Te Te Cd Ge Te Te Cu Cu Te Te Cd Ge Te Te Cu Cu Te Te Cd Ge Te Te Cu Cu Te Te Cd Ge Te Te Cu Cu Te Te Cd Ge Te Te Cu Cu Te Te Cd Ge Te Te Cu Cu Te Te Cd Ge Te Te Cu Cu Te Te Cd Ge Te Te Cu Cu Te Te Cd Ge Te Te Cu Cu Te Te Cd Ge Te Te Cu Cu Te Te Cd Ge Te Te Cu C Si Ti C Ti Ti Ti Ti C Ti C Si Si C Ti C Ti Ti Ti Ti C Ti C Si Si C Ti C Ti Ti Ti Ti C Ti C Si Si C Ti C Ti Ti Ti Ti C Ti C Si Si C Ti C Ti Ti Ti Ti C Ti Si C C Si Ti C Ti Ti Ti Ti C Ti C Si Si C Ti C Ti Ti Ti Ti C Ti C Si Si C Ti C Ti Ti Ti Ti C Ti C Si Si C Ti C Ti Ti Ti Ti C Ti C Si Si C Ti C Ti Ti Ti Ti C Ti Si C", "substrate_atoms": 96, "positions_from_the_learned_potential_A": [[3.08, 0.03, 7.65], [1.26, 4.59, 7.69], [4.93, 1.58, 7.69], [3.07, 3.07, 9.27], [6.15, 18.45, 9.38], [4.67, 4.69, 10.99], [1.47, 1.46, 10.99], [0.0, 3.08, 12.32], [3.08, 0.0, 12.32], [4.53, 1.63, 13.66], [1.63, 4.53, 13.66], [0.0, 0.0, 15.31], [3.08, 3.08, 15.31], [1.63, 1.63, 16.95], [4.53, 4.53, 16.95], [3.08, 0.0, 18.29], [0.0, 3.08, 18.29], [1.45, 4.7, 19.63], [4.7, 1.45, 19.63], [3.08, 3.08, 21.28], [0.0, 0.0, 21.28], [4.7, 4.7, 22.92], [1.45, 1.45, 22.92], [0.0, 3.08, 24.26], [3.08, 0.0, 24.26], [4.57, 1.54, 25.63], [1.75, 4.46, 25.62], [5.96, 18.1, 27.24], [3.55, 3.27, 27.31], [1.63, 1.86, 28.62], [3.8, 6.49, 29.46], [5.16, 3.64, 29.13], [3.08, 6.18, 7.65], [1.26, 10.75, 7.69], [4.93, 7.74, 7.69], [3.07, 9.22, 9.27], [6.15, 6.15, 9.38], [4.67, 10.85, 10.99], [1.47, 7.61, 10.99], [0.0, 9.23, 12.32], [3.08, 6.15, 12.32], [4.53, 7.78, 13.66], [1.63, 10.68, 13.66], [0.0, 6.15, 15.31], [3.08, 9.23, 15.31], [1.63, 7.78, 16.95], [4.53, 10.68, 16.95], [3.08, 6.15, 18.29], [0.0, 9.23, 18.29], [1.45, 10.85, 19.63], [4.7, 7.6, 19.63], [3.08, 9.23, 21.28], [0.0, 6.15, 21.28], [4.7, 10.85, 22.92], [1.45, 7.6, 22.92], [0.0, 9.23, 24.26], [3.08, 6.15, 24.26], [4.44, 7.76, 25.7], [1.64, 10.7, 25.58], [5.51, 5.35, 26.87], [2.65, 9.15, 27.49], [0.73, 6.61, 29.35], [4.8, 10.6, 28.2], [0.8, 9.26, 29.24], [3.08, 12.34, 7.65], [1.26, 16.9, 7.69], [4.93, 13.89, 7.69], [3.07, 15.37, 9.27], [6.15, 12.3, 9.38], [4.67, 17.0, 10.99], [1.47, 13.76, 10.99], [0.0, 15.38, 12.32], [3.08, 12.31, 12.32], [4.53, 13.93, 13.66], [1.63, 16.83, 13.66], [0.0, 12.31, 15.31], [3.08, 15.38, 15.31], [1.63, 13.93, 16.95], [4.53, 16.83, 16.95], [3.08, 12.31, 18.29], [0.0, 15.38, 18.29], [1.45, 17.01, 19.63], [4.7, 13.76, 19.63], [3.08, 15.38, 21.28], [0.0, 12.31, 21.28], [4.7, 17.01, 22.92], [1.45, 13.76, 22.92], [0.0, 15.38, 24.26], [3.08, 12.31, 24.26], [4.49, 13.98, 25.56], [1.65, 16.83, 25.58], [0.36, 12.76, 27.03], [3.62, 15.93, 27.15], [1.92, 14.49, 28.68], [4.95, 18.01, 29.88], [0.57, 16.11, 30.16], [3.85, 9.53, 42.75], [3.85, 3.34, 42.42], [2.31, 1.22, 42.5], [3.85, 18.39, 42.19], [2.31, 10.36, 41.91], [2.32, 16.97, 41.53], [3.85, 7.96, 41.57], [2.32, 5.22, 41.41], [3.85, 15.5, 41.21], [2.31, 14.24, 40.64], [2.31, 8.8, 40.42], [2.31, 2.78, 40.33], [3.85, 12.03, 40.32], [3.85, 6.09, 40.37], [3.85, 0.59, 40.09], [2.31, 17.71, 39.58], [3.85, 9.59, 39.21], [3.85, 16.25, 39.08], [2.31, 7.04, 39.13], [3.85, 4.51, 38.95], [5.39, 14.77, 38.63], [3.85, 13.46, 38.08], [3.85, 8.01, 37.88], [3.85, 2.05, 37.86], [2.31, 11.28, 37.84], [2.32, 5.3, 37.78], [5.39, 18.31, 37.59], [3.85, 17.0, 37.05], [2.31, 8.83, 36.74], [2.31, 15.5, 36.57], [3.85, 6.27, 36.57], [5.39, 3.72, 36.41], [3.85, 14.0, 36.09], [2.31, 12.67, 35.55], [5.39, 7.24, 35.37], [2.32, 1.25, 35.21], [3.97, 10.57, 35.5], [3.85, 4.53, 35.25], [3.86, 17.53, 35.06], [2.31, 16.23, 34.52], [3.85, 8.05, 34.19], [3.85, 14.75, 34.06], [2.31, 5.52, 34.01], [3.85, 2.98, 33.9], [5.4, 13.28, 33.57], [3.84, 11.94, 33.08], [3.86, 6.47, 32.81], [3.62, 0.56, 32.91], [2.32, 10.03, 33.78], [2.28, 3.79, 32.66], [5.37, 16.79, 32.43], [3.86, 15.47, 31.98], [2.31, 7.25, 31.67], [2.34, 14.03, 31.54], [3.85, 4.64, 31.58], [5.35, 2.08, 31.28], [3.88, 12.58, 31.05], [2.38, 11.46, 30.33], [3.59, 9.47, 31.59], [3.85, 2.95, 30.38], [0.77, 9.53, 42.75], [0.78, 3.34, 42.42], [5.39, 1.22, 42.5], [0.78, 18.39, 42.19], [5.39, 10.36, 41.91], [5.39, 16.97, 41.53], [0.77, 7.96, 41.57], [5.39, 5.22, 41.41], [0.77, 15.5, 41.21], [5.39, 14.24, 40.64], [5.39, 8.8, 40.42], [5.39, 2.78, 40.33], [0.77, 12.03, 40.32], [0.78, 6.09, 40.37], [0.78, 0.59, 40.09], [5.39, 17.71, 39.58], [0.78, 9.59, 39.21], [0.78, 16.25, 39.08], [5.39, 7.04, 39.13], [0.78, 4.51, 38.95], [2.31, 14.77, 38.63], [0.77, 13.46, 38.08], [0.78, 8.01, 37.88], [0.78, 2.05, 37.86], [5.39, 11.28, 37.84], [5.39, 5.3, 37.78], [2.31, 18.31, 37.59], [0.78, 17.0, 37.05], [5.39, 8.83, 36.74], [5.39, 15.5, 36.57], [0.78, 6.27, 36.57], [2.32, 3.72, 36.41], [0.77, 14.0, 36.09], [5.39, 12.74, 35.56], [2.31, 7.22, 35.38], [5.37, 1.3, 35.35], [0.64, 10.56, 35.47], [0.78, 4.53, 35.25], [0.77, 17.54, 35.06], [5.39, 16.26, 34.5], [0.78, 8.04, 34.19], [0.78, 14.76, 34.06], [5.39, 5.53, 33.99], [0.77, 2.97, 33.89], [2.32, 13.3, 33.55], [0.82, 11.94, 33.04], [0.75, 6.46, 32.79], [0.97, 0.54, 32.89], [5.41, 9.86, 33.1], [5.4, 3.75, 32.67], [2.34, 16.74, 32.52], [0.77, 15.49, 31.99], [5.39, 7.48, 31.66], [5.38, 13.96, 31.63], [0.74, 4.67, 31.53], [2.3, 2.2, 31.25], [0.78, 12.56, 30.99], [5.41, 11.2, 30.72], [1.08, 9.5, 31.56], [0.69, 3.03, 30.12]], "relaxed_positions_A": [[3.08, 0.03, 7.65], [1.26, 4.59, 7.69], [4.93, 1.58, 7.69], [3.07, 3.07, 9.27], [6.15, 18.45, 9.38], [4.67, 4.69, 10.99], [1.47, 1.46, 10.99], [0.0, 3.08, 12.32], [3.08, 0.0, 12.32], [4.53, 1.63, 13.66], [1.63, 4.53, 13.66], [0.0, 0.0, 15.31], [3.08, 3.08, 15.31], [1.63, 1.63, 16.95], [4.53, 4.53, 16.95], [3.08, 0.0, 18.29], [0.0, 3.08, 18.29], [1.45, 4.7, 19.63], [4.7, 1.45, 19.63], [3.08, 3.08, 21.28], [0.0, 0.0, 21.28], [4.7, 4.7, 22.92], [1.45, 1.45, 22.92], [0.0, 3.08, 24.26], [3.08, 0.0, 24.26], [4.56, 1.54, 25.65], [1.77, 4.45, 25.63], [5.72, 17.91, 27.22], [3.51, 3.26, 27.38], [1.54, 1.84, 28.64], [3.91, 6.44, 29.49], [5.12, 3.75, 29.2], [3.08, 6.18, 7.65], [1.26, 10.75, 7.69], [4.93, 7.74, 7.69], [3.07, 9.22, 9.27], [6.15, 6.15, 9.38], [4.67, 10.85, 10.99], [1.47, 7.61, 10.99], [0.0, 9.23, 12.32], [3.08, 6.15, 12.32], [4.53, 7.78, 13.66], [1.63, 10.68, 13.66], [0.0, 6.15, 15.31], [3.08, 9.23, 15.31], [1.63, 7.78, 16.95], [4.53, 10.68, 16.95], [3.08, 6.15, 18.29], [0.0, 9.23, 18.29], [1.45, 10.85, 19.63], [4.7, 7.6, 19.63], [3.08, 9.23, 21.28], [0.0, 6.15, 21.28], [4.7, 10.85, 22.92], [1.45, 7.6, 22.92], [0.0, 9.23, 24.26], [3.08, 6.15, 24.26], [4.44, 7.76, 25.69], [1.66, 10.7, 25.54], [5.53, 5.35, 26.86], [2.68, 9.17, 27.44], [0.84, 6.66, 29.36], [4.85, 10.65, 28.15], [0.81, 9.29, 29.14], [3.08, 12.34, 7.65], [1.26, 16.9, 7.69], [4.93, 13.89, 7.69], [3.07, 15.37, 9.27], [6.15, 12.3, 9.38], [4.67, 17.0, 10.99], [1.47, 13.76, 10.99], [0.0, 15.38, 12.32], [3.08, 12.31, 12.32], [4.53, 13.93, 13.66], [1.63, 16.83, 13.66], [0.0, 12.31, 15.31], [3.08, 15.38, 15.31], [1.63, 13.93, 16.95], [4.53, 16.83, 16.95], [3.08, 12.31, 18.29], [0.0, 15.38, 18.29], [1.45, 17.01, 19.63], [4.7, 13.76, 19.63], [3.08, 15.38, 21.28], [0.0, 12.31, 21.28], [4.7, 17.01, 22.92], [1.45, 13.76, 22.92], [0.0, 15.38, 24.26], [3.08, 12.31, 24.26], [4.46, 14.0, 25.54], [1.61, 16.86, 25.6], [0.37, 12.79, 26.94], [3.57, 15.92, 27.14], [1.9, 14.44, 28.7], [4.89, 18.01, 29.94], [0.56, 16.12, 30.16], [3.85, 9.51, 42.81], [3.86, 3.33, 42.48], [2.32, 1.2, 42.56], [3.86, 18.37, 42.24], [2.31, 10.34, 41.96], [2.32, 16.96, 41.59], [3.85, 7.94, 41.62], [2.32, 5.2, 41.46], [3.86, 15.48, 41.27], [2.32, 14.22, 40.7], [2.32, 8.78, 40.48], [2.32, 2.76, 40.39], [3.85, 12.01, 40.38], [3.86, 6.08, 40.43], [3.86, 0.57, 40.15], [2.32, 17.69, 39.64], [3.86, 9.58, 39.27], [3.86, 16.23, 39.13], [2.32, 7.02, 39.18], [3.86, 4.49, 39.0], [5.39, 14.75, 38.68], [3.85, 13.45, 38.14], [3.86, 8.0, 37.94], [3.86, 2.03, 37.92], [2.31, 11.26, 37.9], [2.32, 5.28, 37.83], [5.4, 18.29, 37.64], [3.86, 16.98, 37.11], [2.32, 8.81, 36.79], [2.32, 15.48, 36.63], [3.86, 6.25, 36.63], [5.4, 3.7, 36.46], [3.85, 13.99, 36.15], [2.32, 12.67, 35.61], [5.4, 7.22, 35.42], [2.33, 1.25, 35.3], [3.96, 10.53, 35.46], [3.85, 4.52, 35.3], [3.86, 17.51, 35.11], [2.32, 16.2, 34.57], [3.87, 8.03, 34.27], [3.86, 14.73, 34.12], [2.31, 5.51, 34.08], [3.85, 2.96, 33.93], [5.4, 13.27, 33.61], [3.86, 11.94, 33.1], [3.87, 6.46, 32.86], [3.63, 0.55, 32.94], [2.33, 9.95, 33.65], [2.27, 3.78, 32.7], [5.38, 16.78, 32.49], [3.86, 15.45, 32.03], [2.32, 7.26, 31.7], [2.33, 14.04, 31.62], [3.84, 4.63, 31.62], [5.34, 2.08, 31.31], [3.88, 12.61, 31.08], [2.4, 11.57, 30.23], [3.6, 9.49, 31.4], [3.83, 2.94, 30.41], [0.78, 9.51, 42.81], [0.78, 3.33, 42.48], [5.4, 1.2, 42.56], [0.78, 18.37, 42.24], [5.39, 10.34, 41.96], [5.4, 16.96, 41.59], [0.78, 7.94, 41.62], [5.4, 5.2, 41.46], [0.78, 15.48, 41.27], [5.39, 14.22, 40.7], [5.39, 8.78, 40.48], [5.39, 2.76, 40.39], [0.77, 12.01, 40.38], [0.78, 6.08, 40.43], [0.78, 0.57, 40.15], [5.39, 17.69, 39.64], [0.78, 9.58, 39.27], [0.78, 16.23, 39.13], [5.39, 7.02, 39.18], [0.78, 4.49, 39.0], [2.32, 14.75, 38.68], [0.78, 13.45, 38.14], [0.78, 8.0, 37.94], [0.78, 2.03, 37.92], [5.39, 11.26, 37.9], [5.4, 5.28, 37.83], [2.32, 18.29, 37.64], [0.78, 16.98, 37.11], [5.39, 8.81, 36.79], [5.39, 15.48, 36.63], [0.78, 6.25, 36.63], [2.32, 3.7, 36.46], [0.78, 13.99, 36.15], [5.4, 12.71, 35.62], [2.32, 7.2, 35.42], [5.39, 1.27, 35.42], [0.69, 10.53, 35.47], [0.78, 4.51, 35.3], [0.78, 17.52, 35.09], [5.4, 16.24, 34.56], [0.77, 8.02, 34.26], [0.78, 14.74, 34.1], [5.39, 5.51, 34.06], [0.76, 2.95, 33.92], [2.32, 13.29, 33.59], [0.81, 11.93, 33.06], [0.76, 6.46, 32.84], [0.95, 0.51, 32.87], [5.41, 9.81, 32.99], [5.4, 3.73, 32.71], [2.34, 16.74, 32.57], [0.77, 15.49, 32.01], [5.39, 7.46, 31.71], [5.39, 13.97, 31.65], [0.75, 4.66, 31.57], [2.27, 2.2, 31.29], [0.78, 12.59, 31.01], [5.4, 11.22, 30.7], [1.11, 9.54, 31.42], [0.68, 3.07, 30.15]], "largest_force_eV_per_A": 0.066}, "notes_on_the_results": {"known_limit": "Against measurements of liquid metals on crystals with a gap, this method's works of separation did worse than predicting no change. They are those of ideal, clean faces, and can be many times the measured ones, above all on diamond, SiC and nitrides. Our DFT code often warns that a k-mesh, which is shifted off Γ, lacks the crystal's symmetry. For 107 bulk crystals with that warning, the HSE06 gaps were within 0.1 eV of VASP's. Its effect on the slabs is untested. ", "warnings": ["Cu₂CdGeTe₄'s bare levels, and so the dipole, are those of its partly filled plane, and may be far from a real surface's. So may the line-up, where the crystals hardly bond.", "The Fermi level has reached r²SCAN's own valence band, whose carriers hold it back, so the barriers are less sure. The edges are read just behind the relaxed atoms.", "The joined cell has rearranged, moving an atom of Te in Cu₂CdGeTe₄ by 2.1 Å and an atom of Si in Ti₃SiC₂ by 1.3 Å, and another search could end elsewhere.", "Alone, the slab of Cu₂CdGeTe₄ has rearranged, moving an atom of Cu by 1.3 Å. Its bare levels are that slab's, and the work is measured against it."]}, "run_times": ["structure search with the learned potential PET-MAD and D3 (216 atoms): 311 s on 16 vCPUs (Intel Xeon).", "r²SCAN+rVV10 potentials and edges of a bulk crystal in our DFT code (8 atoms): 7 s on 16 vCPUs (AMD EPYC).", "HSE06 band edges of a bulk crystal in our DFT code (8 atoms): 37 s on 16 vCPUs (AMD EPYC).", "r²SCAN+rVV10 relaxation of a slab in our DFT code, 5 runs (96 to 216 atoms): 283 to 4,072 s each on 16 vCPUs (AMD EPYC, Intel Xeon).", "r²SCAN+rVV10 single point of a slab in our DFT code, 2 runs (216 atoms): 560 to 731 s each on 60 vCPUs (Intel Xeon).", "r²SCAN+rVV10 single point of a slab in our DFT code, 3 runs (96 to 120 atoms): 128 to 164 s each on 16 vCPUs (AMD EPYC)."]}